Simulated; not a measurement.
{"formula": "Cs2Ru2OF10", "space_group": "P2/c", "property": "Bader charges", "method": {"name": "r²SCAN, with Bader's analysis of the density", "program": "our DFT code", "known_error": "In our tests on over 100 crystals, our DFT code's and VASP's mean charges of an element differed by 0.01 e in the median, and by about 0.3 e at most, in perchlorates, where our DFT code's match a calculation with all the electrons."}, "notes": ["A Bader charge is not an oxidation state: in a salt it's usually smaller, and in an alloy it also counts how the atoms share the space.", "Our own script averages the atoms' charges, and gives any maximum of the density on a bond between two like atoms of a non-metal or metalloid to those atoms.", "The remaining notes are on the crystal's structure and ground state.", "r²SCAN can choose the wrong magnetic order, or give one to a crystal that really has none."], "caution": "The crystal's structure or ground state is in some doubt; see the notes after the results.", "structure": {"cell": {"a": 7.418, "b": 5.115, "c": 13.922, "beta": 100.65}, "sites": [["Cs", "4g", 0.266, 0.1157, 0.0884], ["Ru", "4g", 0.2088, 0.4847, 0.832], ["O", "2e", 0, 0.4003, 0.25], ["F", "4g", 0.0875, 0.1776, 0.8581], ["F", "4g", 0.1417, 0.3654, 0.4447], ["F", "4g", 0.2907, 0.338, 0.7242], ["F", "4g", 0.3408, 0.2114, 0.314], ["F", "4g", 0.4214, 0.348, 0.9127]], "relaxed_in": "r²SCAN", "starting_structure": "a guess, made by putting other elements into another crystal's structure, and relaxing or resizing it with learned potentials"}, "values": {"mean_charges_e": {"Cs": 0.96, "Ru": 2.46, "O": -0.81, "F": -0.6}, "mean_basin_volumes_Å3": {"Cs": 35.4, "Ru": 9.4, "O": 13.5, "F": 15.6}}, "ground_state": {"method": "r²SCAN", "program": "our DFT code", "energy_above_hull_meV_per_atom": 0, "magnetic_order": "antiferromagnetic"}, "notes_on_the_results": {"notes": ["The remaining notes are on the crystal's structure and ground state.", "Without a U, the gap in r²SCAN of a compound with moments on an open d shell can be several times too narrow.", "The ground state leaves out spin–orbit coupling, which is strong on Ru, and can change or remove the moments, and with them the order and any gap."]}, "run_times": {"this_property": ["Our DFT code, r²SCAN single point with Bader charges (60 atoms, 40 k-points, spin-polarised): 3.3 min on 16 vCPUs (Intel Xeon)."]}}